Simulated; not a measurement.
{"formula": "Cu3SeAt", "space_group": "Cm", "property": "orbital make-up of the electronic states", "method": {"name": "r²SCAN+rVV10, with Löwdin's projections of the states", "program": "our DFT code", "known_error": "In our tests on 61 crystals, our DFT code and VASP agreed within 0.05 eV on a centre and 1 point on a share nine times in ten, but another choice of orbitals often changes a share by 10 to 60% of itself, and typically moves a centre by 0.1 eV, or by 0.3 for an early metal's d and 0.7 for a metal's p."}, "notes": ["Our DFT code projects the states on free atoms' orbitals, made orthogonal by Löwdin's method, and our own script averages over energy, so counts and shares are approximate.", "A shell's centre is the mean energy of the middle 80% of its filled states, over all its element's atoms, and its marks are the means around their 10% and 90% points. Its count includes its share of the bonds, so a formally empty shell has one too.", "Energies are from the valence-band top, and states are counted down to −12 eV, or −17 for Se 4p and At 6p. A shell may have gaps between its marks, so its centre is a mean and needn't be a level. Weight in a distant band can pull a mark far out, and the centre too.", "The shares of the highest filled and the lowest empty state are means over any states that are degenerate with them. Those within 0.3 eV can differ, since a flatter band nearby can outweigh that state.", "These states are calculated without spin–orbit coupling, which would split At 6p and Se 4p, and could mix or swap the make-up of the band edges.", "The remaining notes are on the crystal's structure and ground state.", "Nearly all the compounds of At from which the hull is built are copies of like elements' compounds, so a missing competing phase is likelier than usual.", "Spin–orbit coupling, left out unless a result names it, is strong in At. In our r²SCAN tests it raised four astatides' formation energies by 0.2 eV per At atom, lowered KAtF₄'s by as much, and narrowed the astatides' gaps by up to 0.9 eV.", "The ground state's two gaps alone don't show whether spin–orbit coupling has inverted the bands.", "r²SCAN+rVV10 puts Cu's and Ag's filled d levels too high, so such a compound's gap is typically 0.6 to 1.1 eV too narrow, and can close."], "caution": "Some of these results are doubtful; see the notes after them.", "structure": {"cell": {"a": 7.467, "b": 3.963, "c": 7.086, "beta": 92.44}, "sites": [["Cu", "2a", 0, 0, 0], ["Cu", "2a", 0.3149, 0, 0.1015], ["Cu", "2a", 0.6296, 0, 0.2475], ["Se", "2a", 0.6872, 0, 0.9172], ["At", "2a", 0.3467, 0, 0.4748]], "relaxed_in": "r²SCAN+rVV10", "starting_structure": "a guess, made by putting other elements into another crystal's structure, with its cell estimated from like compounds, by learned potentials and a fit to DFT's volumes"}, "values": {"filled_shells": {"Cu 3d": {"electrons_per_atom": 9.8, "centre_eV": -2.89, "lower_mark_eV": -4.4, "upper_mark_eV": -1.7}, "Se 4p": {"electrons_per_atom": 4.8, "centre_eV": -4.51, "lower_mark_eV": -6.8, "upper_mark_eV": -1.2}, "At 6p": {"electrons_per_atom": 5.3, "centre_eV": -3.41, "lower_mark_eV": -5.5, "upper_mark_eV": -1.2}}, "shares_within_0.3_eV_of_the_valence_band_top_percent": {"Se 4p": 46, "Cu 3d": 41, "At 6p": 9, "the rest": 4}, "shares_within_0.3_eV_of_the_conduction_band_bottom_percent": {"Se 4p": 29, "Cu 3d": 19, "At 6p": 7, "the rest": 45}, "shares_of_the_highest_filled_state_percent": {"Se 4p": 50, "Cu 3d": 39, "At 6p": 11, "the rest": 1}, "shares_of_the_lowest_empty_state_percent": {"Se 4p": 27, "Cu 3d": 21, "At 6p": 5, "the rest": 46}}, "ground_state": {"method": "r²SCAN+rVV10", "program": "our DFT code", "energy_above_hull_meV_per_atom": 37, "magnetic_order": "none"}, "notes_on_the_results": {"notes": ["The rest of the states lies in shells that aren't named, such as most elements' outer s, or in no orbital, as between the atoms. At the conduction-band bottom it is so large that the named shells are a poor description. Most metals' empty p shells aren't projected on, so their neighbours' counts and shares take in part of that weight.", "The remaining notes are on the crystal's structure and ground state.", "The crystal's relaxation began in space group P1 with 5 atoms in the primitive cell, and ended within 0.03 Å of the higher symmetry of space group Cm."]}, "run_times": {"this_property": ["Our DFT code, r²SCAN+rVV10 single point with density of states (5 atoms, 288 k-points, 1,920-point k-mesh for the density of states): 63 s on 16 vCPUs (Intel Xeon)."]}}